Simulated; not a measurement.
{"material": "Im-3m K(100) on Fm-3m PbS(100)", "family": "metals on semiconductors and insulators", "design": {"substrate": "PbS", "film": "K", "fit": 1}, "method": "One abrupt interface between two stoichiometric slabs in vacuum, at 0 K, with the film strained to the substrate. Indices are on the axes of each space group's standard setting. Each crystal was relaxed beforehand in r²SCAN+rVV10 in VASP. The learned potential PET-MAD ranked its faces and endings, and with D3 chose the arrangement, and but for magnetic metals and some other magnets set the film's thinning and inner displacements and each slab's far face, which DFT holds as they are. r²SCAN+rVV10 in our DFT code (PAW, 480 eV, dipole correction) relaxed up to 6 Å on each side of the interface, and the same atoms of each slab alone, for up to three pairs of endings. The values are those of the pair with the highest work of separation less the cost of its two cuts, which is the potential's less what the bare slabs gain in DFT. Band edges are those of the unstrained bulk crystals in HSE06, plus any spin–orbit shift, lined up by the atoms' potentials in each slab's middle, and followed to the interface along any field there. The spin–orbit shifts of PbS are HSE06's own, on that build. They're how far the whole zone's edges move, against the mean potential, when the coupling is turned on.", "check_against_measurements": {"summary": "The barriers were compared with published measurements on 249 pairs, whatever face was measured and with a pair's two barriers related by its measured gap, and were 0.45 eV off for electrons and 0.53 for holes (root mean square), with the largest misses on wide gaps. Their differences between two substrates under one metal beat predicting none, though for electrons only narrowly without the gaps of over 5 eV, but those between two metals on one substrate didn't: they were 0.44 eV off against 0.38, though 70% of those measured at 0.2 eV or more had the right sign. The works were compared with those of 62 pairs, mostly from liquid drops on ceramics or glass and then raised by 28% (the median by which the solid metals' calculated surface energies exceed their liquids' measured surface tensions), and were 0.76 J/m² too high on average, most of all on nitrides, SiC and diamond, and their differences were worse than predicting none (1.04 against 0.54 J/m²). The dipole is unchecked. Where two metals' barriers were calculated to differ by 0.65 eV or more, the measured difference was typically a third of that, so a ranking of metals is the calculation's, and may not hold in real contacts. The 25 electron barriers that were calculated at 0.6 eV or less, with 1.5 eV or more for holes, were 0.5 eV too low on average. About a fifth of the library was added after this comparison: most of its magnets, ordered alloys and semimetals, every crystal of over 24 atoms, and those with Pr, Nd or a noble gas. Eleven electron barriers with those metals, seven of them Cr's, were then 0.77 eV off, or 0.43 without Cr on BN, which was 2.2 eV too low. Three more were stopped unfinished.", "properties": {"electron barrier": {"bar": "missed, with an error in a change of substrate of 0.63 eV, against a bar of 0.40 and 1.31 for predicting no change", "least_change_taken_as_resolved": "0.65 eV"}, "hole barrier": {"bar": "missed, with an error in a change of substrate of 0.80 eV, against a bar of 0.40 and 1.71 for predicting no change", "least_change_taken_as_resolved": "0.8 eV"}}, "failed": {"a barrier's change between two metals on one substrate": "an error of 0.44 eV, against a bar of 0.40 and 0.38 for predicting no change", "work of separation": "an error in a change of 1.04 J/m², against a bar of 0.45 and 0.54 for predicting no change"}}, "known_limit": "Against measurements of liquid metals on crystals with a gap, this method's works of separation did worse than predicting no change. They are those of ideal, clean faces, and can be many times the measured ones, above all on diamond, SiC and nitrides. Our DFT code often warns that a k-mesh, which is shifted off Γ, lacks the crystal's symmetry. For 107 bulk crystals with that warning, the HSE06 gaps were within 0.1 eV of VASP's. Its effect on the slabs is untested.", "warnings": ["Nothing tests how far the two crystals would react in time, or whether this interface could be grown. Other faces, endings or oxygen contents can give very different values."], "caution": "Some of these results are doubtful; see the notes after them.", "substrate": {"formula": "PbS", "space_group": "Fm-3m", "lattice_lengths_A": [5.944, 5.944, 5.944], "face": "(100)", "cells_in_the_ending": 1, "outer_planes_before_relaxing": "PbS, PbS at 3.0 Å", "on_the_relaxed_bare_face": "each element's outermost atom lies at a depth of 0.0 Å for Pb and 0.0 Å for S", "hse06_gap_eV": 0.3, "r2scan_rvv10_gap_without_spin_orbit_coupling_eV": 0.59, "spin_orbit_coupling_included": true, "bare_ionisation_energy_eV": 4.4, "bare_electron_affinity_eV": 4.1}, "film": {"formula": "K", "space_group": "Im-3m", "lattice_lengths_A": [5.304, 5.304, 5.304], "face": "(100)", "cells_in_the_ending": 1, "outer_planes_before_relaxing": "K, K at 2.7 Å", "note": "The lattice lengths are the unstrained crystal's, and the bare levels the strained film's.", "bare_work_function_eV": 2.18}, "fit": "5 cells of K(100) on 8 of PbS(100), with [012] along [001], in 141.3 Å² and 153 atoms; the film is strained by +0.2% and +0.2% in the plane and +0.3% along its normal", "values": {"electron_barrier_eV": null, "hole_barrier_eV": null, "work_of_separation_J_per_m2": 0.44, "shortest_distance_across_A": 3.06, "interface_dipole_eV": null}, "standard_errors": {"electron_barrier_eV": null, "hole_barrier_eV": null, "interface_dipole_eV": null}, "definitions": {"electron_barrier_eV": "The substrate's conduction edge less the Fermi level.", "hole_barrier_eV": "The Fermi level less the substrate's valence edge.", "work_of_separation_J_per_m2": "The energy to part the interface into two relaxed slabs, with the film still strained.", "shortest_distance_across_A": "The shortest distance between an atom of the substrate and one of the film.", "interface_dipole_eV": "How far joining raises the film's levels against the substrate's, from where a common vacuum level puts them.", "standard_errors": "Rough allowances for tied endings, a field in a slab, charge in r²SCAN's bands or a semimetal's gap on the k-mesh. They aren't statistical, and leave out the method's own error."}, "search": ["the learned potential PET-MAD, with D3's dispersion, relaxed 32 placings, and has a work of separation of 0.43 J/m² for this one", "PbS ends, before relaxing and in one cell of its face, in PbS, PbS at 3.0 Å"], "other_endings": [], "bonding": "shortest distance across 3.06 Å (K–S, the film's atom first); contacts within 1.17 times their covalent radii and 0.7 Å of both atoms' shortest: K–S 6.4 per nm² at 3.06–3.46 Å, K–Pb 5.7 per nm² at 3.43–3.60 Å", "structure": {"cell_A": [[8.407, 8.407, 0.0], [-8.407, 8.407, 0.0], [0.0, 0.0, 48.0]], "symbols": "Pb S Pb S Pb S Pb S Pb S Pb S Pb S Pb S Pb S Pb S Pb S Pb S Pb S Pb S Pb S Pb S Pb S Pb S Pb S Pb S Pb S Pb S Pb S Pb S Pb S Pb S Pb S Pb S Pb S Pb S Pb S Pb S Pb S Pb S Pb S Pb S Pb S Pb S Pb S Pb S Pb S Pb S Pb S Pb S Pb S Pb S Pb S Pb S Pb S Pb S Pb S Pb S Pb S Pb S Pb S Pb S Pb S Pb S Pb S Pb S Pb S Pb S Pb S Pb S K K K K K K K K K K K K K K K K K K K K K K K K K", "substrate_atoms": 128, "positions_from_the_learned_potential_A": [[-2.1, 6.31, 7.09], [-4.2, 4.21, 7.13], [-4.2, 4.2, 9.91], [-2.1, 6.3, 9.86], [-2.1, 6.3, 13.02], [-4.2, 4.2, 13.02], [4.2, 12.61, 15.99], [-2.1, 6.3, 15.99], [-2.1, 6.3, 18.96], [4.2, 12.61, 18.96], [4.2, 12.61, 21.93], [-2.1, 6.3, 21.93], [-2.13, 6.29, 25.0], [4.12, 12.64, 25.07], [3.97, 12.68, 27.77], [-2.18, 6.3, 27.98], [-2.1, 10.51, 7.09], [-4.2, 8.41, 7.13], [-4.2, 8.4, 9.91], [-2.1, 10.51, 9.86], [-2.1, 10.51, 13.02], [-4.2, 8.41, 13.02], [-4.2, 8.41, 15.99], [-2.1, 10.51, 15.99], [-2.1, 10.51, 18.96], [-4.2, 8.41, 18.96], [-4.2, 8.41, 21.93], [-2.1, 10.51, 21.93], [-2.14, 10.41, 24.92], [-4.27, 8.34, 25.12], [-4.34, 8.25, 27.86], [-2.12, 10.45, 27.86], [-6.3, 10.51, 7.09], [0.01, 0.01, 7.13], [-8.4, 8.4, 9.91], [-6.3, 10.51, 9.86], [2.1, 2.1, 13.02], [0.0, 0.0, 13.02], [0.0, 0.0, 15.99], [2.1, 2.1, 15.99], [-6.3, 10.51, 18.96], [0.0, 0.0, 18.96], [0.0, 0.0, 21.93], [-6.3, 10.51, 21.93], [-6.31, 10.5, 24.91], [8.35, 8.44, 25.12], [-0.11, 0.16, 27.85], [2.04, 2.12, 27.8], [2.11, 6.31, 7.09], [0.01, 4.21, 7.13], [0.0, 4.2, 9.91], [2.11, 6.3, 9.86], [2.1, 6.3, 13.02], [0.0, 4.2, 13.02], [-0.0, 4.2, 15.99], [2.1, 6.3, 15.99], [2.1, 6.3, 18.96], [-0.0, 4.2, 18.96], [-0.0, 4.2, 21.93], [2.1, 6.3, 21.93], [2.17, 6.27, 24.92], [0.04, 4.24, 25.11], [0.15, 4.29, 27.85], [2.13, 6.28, 27.86], [2.11, 10.51, 7.09], [0.01, 8.41, 7.13], [0.0, 8.4, 9.91], [2.11, 10.51, 9.86], [2.1, 10.51, 13.02], [0.0, 8.41, 13.02], [-0.0, 8.41, 15.99], [2.1, 10.51, 15.99], [2.1, 10.51, 18.96], [-0.0, 8.41, 18.96], [0.0, 8.41, 21.93], [2.1, 10.51, 21.93], [2.08, 10.49, 24.89], [0.04, 8.33, 25.06], [0.18, 8.29, 27.76], [2.05, 10.48, 27.82], [-6.3, 6.31, 7.09], [0.01, 12.62, 7.13], [0.0, 12.61, 9.91], [-6.3, 6.3, 9.86], [-6.3, 6.3, 13.02], [0.0, 12.61, 13.02], [-0.0, 12.61, 15.99], [-6.3, 6.3, 15.99], [2.1, 14.71, 18.96], [-0.0, 12.61, 18.96], [0.0, 12.61, 21.93], [-6.3, 6.3, 21.93], [2.01, 14.72, 24.92], [-0.07, 12.52, 25.06], [-0.08, 12.36, 27.76], [2.05, 14.69, 27.86], [-2.1, 14.71, 7.09], [4.21, 4.21, 7.13], [-4.2, 12.61, 9.91], [-2.1, 14.71, 9.86], [-2.1, 14.71, 13.02], [4.2, 4.2, 13.02], [-4.2, 12.61, 15.99], [-2.1, 14.71, 15.99], [6.3, 6.3, 18.96], [-4.2, 12.61, 18.96], [-4.2, 12.61, 21.93], [-2.1, 14.71, 21.93], [-2.11, 14.7, 25.0], [-4.16, 12.55, 25.12], [-4.08, 12.47, 27.86], [6.25, 6.31, 27.98], [-2.1, 2.1, 7.09], [4.21, 8.41, 7.13], [4.21, 8.4, 9.91], [-2.1, 2.1, 9.86], [-2.1, 2.1, 13.02], [4.2, 8.41, 13.02], [4.2, 8.41, 15.99], [-2.1, 2.1, 15.99], [6.3, 10.51, 18.96], [4.2, 8.41, 18.96], [4.2, 8.41, 21.93], [6.3, 10.51, 21.93], [-2.09, 2.17, 24.92], [4.25, 8.44, 25.06], [4.31, 8.57, 27.76], [-2.1, 2.12, 27.86], [2.06, 2.09, 40.91], [-4.66, 7.13, 38.26], [2.06, 2.09, 35.6], [-4.78, 6.95, 33.13], [-6.3, 10.5, 30.86], [-1.3, 8.81, 40.91], [0.38, 5.45, 38.26], [-1.3, 8.82, 35.6], [0.48, 5.62, 33.19], [-1.87, 8.66, 30.5], [0.38, 13.86, 40.91], [2.06, 10.49, 38.26], [0.38, 13.86, 35.6], [2.08, 10.5, 32.56], [0.15, 14.48, 30.44], [-2.98, 3.77, 40.91], [7.11, 8.81, 38.26], [-2.98, 3.77, 35.6], [6.94, 8.93, 33.14], [-2.33, 4.0, 30.46], [3.75, 7.13, 40.91], [-2.98, 12.17, 38.26], [3.75, 7.13, 35.6], [-2.78, 12.08, 33.16], [3.91, 6.53, 30.5]], "relaxed_positions_A": [[-2.1, 6.31, 7.09], [-4.2, 4.21, 7.13], [-4.2, 4.2, 9.91], [-2.1, 6.3, 9.86], [-2.1, 6.3, 13.02], [-4.2, 4.2, 13.02], [4.2, 12.61, 15.99], [-2.1, 6.3, 15.99], [-2.1, 6.3, 18.96], [4.2, 12.61, 18.96], [4.2, 12.61, 21.93], [-2.1, 6.3, 21.93], [-2.11, 6.3, 25.04], [4.15, 12.64, 25.03], [3.99, 12.69, 27.75], [-2.13, 6.3, 27.98], [-2.1, 10.51, 7.09], [-4.2, 8.41, 7.13], [-4.2, 8.4, 9.91], [-2.1, 10.51, 9.86], [-2.1, 10.51, 13.02], [-4.2, 8.41, 13.02], [-4.2, 8.41, 15.99], [-2.1, 10.51, 15.99], [-2.1, 10.51, 18.96], [-4.2, 8.41, 18.96], [-4.2, 8.41, 21.93], [-2.1, 10.51, 21.93], [-2.15, 10.42, 24.94], [-4.25, 8.36, 25.07], [-4.37, 8.27, 27.88], [-2.11, 10.44, 27.83], [-6.3, 10.51, 7.09], [0.01, 0.01, 7.13], [-8.4, 8.4, 9.91], [-6.3, 10.51, 9.86], [2.1, 2.1, 13.02], [0.0, 0.0, 13.02], [0.0, 0.0, 15.99], [2.1, 2.1, 15.99], [-6.3, 10.51, 18.96], [0.0, 0.0, 18.96], [0.0, 0.0, 21.93], [-6.3, 10.51, 21.93], [-6.31, 10.5, 24.92], [8.35, 8.44, 25.07], [-0.12, 0.16, 27.87], [2.08, 2.1, 27.77], [2.11, 6.31, 7.09], [0.01, 4.21, 7.13], [0.0, 4.2, 9.91], [2.11, 6.3, 9.86], [2.1, 6.3, 13.02], [0.0, 4.2, 13.02], [0.0, 4.2, 15.99], [2.1, 6.3, 15.99], [2.1, 6.3, 18.96], [0.0, 4.2, 18.96], [0.0, 4.2, 21.93], [2.1, 6.3, 21.93], [2.18, 6.25, 24.93], [0.02, 4.24, 25.07], [0.16, 4.3, 27.87], [2.14, 6.29, 27.82], [2.11, 10.51, 7.09], [0.01, 8.41, 7.13], [0.0, 8.4, 9.91], [2.11, 10.51, 9.86], [2.1, 10.51, 13.02], [0.0, 8.41, 13.02], [0.0, 8.41, 15.99], [2.1, 10.51, 15.99], [2.1, 10.51, 18.96], [0.0, 8.41, 18.96], [0.0, 8.41, 21.93], [2.1, 10.51, 21.93], [2.09, 10.49, 24.91], [0.03, 8.36, 25.03], [0.18, 8.29, 27.75], [2.08, 10.49, 27.82], [-6.3, 6.31, 7.09], [0.01, 12.62, 7.13], [0.0, 12.61, 9.91], [-6.3, 6.3, 9.86], [-6.3, 6.3, 13.02], [0.0, 12.61, 13.02], [0.0, 12.61, 15.99], [-6.3, 6.3, 15.99], [2.1, 14.71, 18.96], [0.0, 12.61, 18.96], [0.0, 12.61, 21.93], [-6.3, 6.3, 21.93], [2.01, 14.74, 24.94], [-0.05, 12.55, 25.03], [-0.1, 12.39, 27.75], [2.03, 14.69, 27.83], [-2.1, 14.71, 7.09], [4.21, 4.21, 7.13], [-4.2, 12.61, 9.91], [-2.1, 14.71, 9.86], [-2.1, 14.71, 13.02], [4.2, 4.2, 13.02], [-4.2, 12.61, 15.99], [-2.1, 14.71, 15.99], [6.3, 6.3, 18.96], [-4.2, 12.61, 18.96], [-4.2, 12.61, 21.93], [-2.1, 14.71, 21.93], [-2.11, 14.7, 25.04], [-4.17, 12.56, 25.07], [-4.09, 12.45, 27.89], [6.28, 6.3, 27.98], [-2.1, 2.1, 7.09], [4.21, 8.41, 7.13], [4.21, 8.4, 9.91], [-2.1, 2.1, 9.86], [-2.1, 2.1, 13.02], [4.2, 8.41, 13.02], [4.2, 8.41, 15.99], [-2.1, 2.1, 15.99], [6.3, 10.51, 18.96], [4.2, 8.41, 18.96], [4.2, 8.41, 21.93], [6.3, 10.51, 21.93], [-2.07, 2.17, 24.94], [4.23, 8.44, 25.03], [4.3, 8.58, 27.75], [-2.12, 2.14, 27.83], [2.07, 2.09, 40.9], [-4.66, 7.13, 38.24], [2.07, 2.09, 35.58], [-4.77, 6.95, 33.16], [-6.31, 10.5, 30.83], [-1.29, 8.82, 40.9], [0.39, 5.45, 38.24], [-1.29, 8.82, 35.58], [0.48, 5.63, 33.21], [-1.91, 8.67, 30.46], [0.39, 13.86, 40.9], [2.07, 10.5, 38.24], [0.39, 13.86, 35.58], [2.08, 10.51, 32.35], [0.19, 14.5, 30.44], [-2.97, 3.77, 40.9], [7.11, 8.81, 38.24], [-2.98, 3.78, 35.58], [6.93, 8.93, 33.18], [-2.31, 3.96, 30.44], [3.75, 7.14, 40.9], [-2.97, 12.18, 38.24], [3.75, 7.14, 35.58], [-2.79, 12.09, 33.19], [3.89, 6.5, 30.47]], "largest_force_eV_per_A": 0.036}, "notes_on_the_results": {"warnings": ["Spin–orbit coupling may close or invert PbS's gap, so its edges may be out by a few tenths of an eV.", "The Fermi level has reached r²SCAN's own conduction band, whose carriers hold it back, so the barriers are less sure. The edges are read just behind the relaxed atoms.", "In the joined cell, through much of the slab of K, some distances between neighbours have changed by about 0.3 Å beyond any strain, so it may no longer have the structure that is named.", "The comparison with measurements had no search of the whole zone, and took every spin–orbit shift from r²SCAN, so it doesn't test how the edges of PbS are found here."], "why_null": "Values of electron_barrier_eV, hole_barrier_eV and interface_dipole_eV that aren't known to be sound are left out."}, "run_times": ["structure search with the learned potential PET-MAD and D3 (153 atoms): 229 s on 16 vCPUs (AMD EPYC).", "r²SCAN+rVV10 potentials and edges of a bulk crystal in our DFT code (2 atoms): 5 s on 16 vCPUs (AMD EPYC).", "HSE06 band edges of a bulk crystal in our DFT code (2 atoms): 8 s on 16 vCPUs (AMD EPYC).", "r²SCAN+rVV10 relaxation of a slab in our DFT code, 2 runs (128 to 153 atoms): 52 to 455 s each on 16 vCPUs (AMD EPYC).", "r²SCAN+rVV10 single point of a slab in our DFT code, 2 runs (128 to 153 atoms): 79 to 395 s each on 60 vCPUs (AMD EPYC, Intel Xeon).", "r²SCAN+rVV10 relaxation of a slab in our DFT code (25 atoms): 49 s on 16 vCPUs (AMD EPYC).", "r²SCAN+rVV10 single point of a slab in our DFT code (25 atoms): 169 s on 16 vCPUs (Intel Xeon).", "HSE06 band edges of PbS, at listed points and over the zone, in our DFT code (2 atoms): 9 s on 16 vCPUs (AMD EPYC).", "HSE06 band edges of PbS over the zone, without and with spin–orbit coupling, each started from r²SCAN, in our DFT code (2 atoms): 54 s on 16 vCPUs (Intel Xeon)."]}